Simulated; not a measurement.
{"formula": "La2GeO2S3", "space_group": "Pnma", "property": "Bader charges", "method": {"name": "r²SCAN, with Bader's analysis of the density", "program": "our DFT code", "known_error": "In our tests on over 100 crystals, our DFT code's and VASP's mean charges of an element differed by 0.01 e in the median, and by about 0.3 e at most, in perchlorates, where our DFT code's match a calculation with all the electrons."}, "notes": ["Sites are numbered by element in the order of the structure's list, and are given only where an element's atoms differ by 0.05 e or more.", "A Bader charge is not an oxidation state: in a salt it's usually smaller, and in an alloy it also counts how the atoms share the space.", "Our own script averages the atoms' charges, and gives any maximum of the density on a bond between two like atoms of a non-metal or metalloid to those atoms.", "The remaining notes are on the crystal's structure and ground state.", "The gap in r²SCAN is typically 20 to 30% too narrow, by our tests."], "values": {"mean_charges_e": {"La": 2.09, "Ge": 1.42, "O": -1.34, "S": -0.97}, "charges_of_unlike_sites_e": {"S1": -0.86, "S2": -1.03}, "mean_basin_volumes_Å3": {"La": 19.3, "Ge": 12.5, "O": 13.1, "S": 27.0}}, "structure": {"cell": {"a": 5.839, "b": 18.302, "c": 5.919}, "sites": [["La", "8d", 0.2476, 0.066, 0.0032], ["Ge", "4c", 0.3496, 0.25, 0.4065], ["O", "8d", 0.0012, 0.001, 0.7484], ["S", "4c", 0.2374, 0.25, 0.0401], ["S", "8d", 0.2449, 0.1418, 0.5175]], "relaxed_in": "r²SCAN", "starting_structure": "a guess, made by putting other elements into another crystal's structure, and relaxing or resizing it with learned potentials"}, "ground_state": {"method": "r²SCAN", "program": "our DFT code", "energy_above_hull_meV_per_atom": 0, "magnetic_order": "none"}, "run_times": {"this_property": ["Our DFT code, r²SCAN single point with Bader charges (32 atoms, 80 k-points): 26 s on 16 vCPUs (AMD EPYC)."]}}